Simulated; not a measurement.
{"reaction": "SiH2I2 + O → SiHI2 + OH", "what": "Abstraction in the gas: O takes H from Si.", "about": "One reaction of two uncharged molecules in the gas. The first is a precursor for atomic layer or chemical vapour deposition, a fragment of one or the product of its earlier exchanges, and the other a co-reactant, etchant, by-product or radical that it may meet. Such reactions run where doses overlap, and are only analogues of those on a surface. The reaction was listed by rule, so the same pair may react faster in another way, and its molecules may never have been made. Each is taken as a monomer, though some, such as BH3 and many of Al's, dimerise. Formulas show which atoms are joined, and no multiple bonds.", "method": {"program": "PySCF 2.15.1, in Gaussian basis sets with density fitting. Elements beyond Kr have scalar-relativistic core potentials, and lighter ones no relativity.", "search": "The learned potential OrbMol-v2 searched each molecule's shapes, conformers and spins. It sought the path from random guesses with the bonds half made, and by drawing the free molecules together, and followed each saddle down on both sides. Isomers of one complex are taken to interconvert freely.", "structures": "The lowest few forms of each molecule and the lowest path's saddles were relaxed in ωB97X-D3(BJ), in def2-TZVP with def2-SVP on C and H. So were that path's intermediates, and the reactants' complex and the deepest one where the potential binds them by over 34 kJ/mol, in one whole spin. That functional also gave the harmonic vibrations (by finite differences), the dipoles, the Mayer bond orders and the Hirshfeld charges, whose free atoms are spherical, spin-restricted Hartree–Fock ones.", "energies": "Single points on those structures in def2-TZVPD, with no counterpoise correction. ωB97M-V is the main method, and each molecule has the spin that is lowest in it. Open shells are unrestricted, and so is a singlet saddle, pair's complex or molecule with a partly filled d shell, where ωB97X-D3(BJ) finds that lower. Those states were tested for stability only in that functional, from which the others start. The d⁰ molecules of Cr, Ru and Os were tested too, unless a doubt says otherwise, but are taken as open shells only where all four functionals prefer that by 8 kJ/mol or more, since exact exchange favours it. Other singlet molecules are restricted and untested. r²SCAN has no exact exchange, and usually puts barriers too low. Spin–orbit coupling is left out, but for the levels of free O, OH and halogen atoms, which are from separate first-order PBE0 runs in our DFT code.", "CCSD(T)": "On restricted Hartree–Fock orbitals with a frozen core, in def2-TZVPP, plus MP2's change on going to def2-QZVPP. It isn't extrapolated to a complete basis. Transition metals' outer s and p shells, and the d shells of Ga to Br and In to I, are correlated in these valence bases with no counterpoise correction, which overbinds their saddles and complexes (by up to 26 kJ/mol, or 39%, in a few tests in MP2).", "thermal_terms": "Ideal gases at 1 bar, of rigid rotors with unscaled harmonic vibrations, each in one conformer. The entropy of modes under about 100 cm⁻¹ is damped by Grimme's formula. All the methods share these terms."}, "known_errors": ["Against measurements on small molecules, ωB97M-V missed three of our five marks. Its reaction enthalpies are off by 7 kJ/mol on average (8%) in 27 cases with no transition metal, which passed, and by 20 (24%) in 14 with one, which missed. Its 16 rates of abstraction are off threefold on average, which passed. Its 12 other rates are off twentyfold, and their changes between like cases by 106%, which missed. The worst are its only two of transition metals: Ti(NMe2)4 with NH3 is ten million times too slow, for no known reason, and Fe(CO)4 with H2, which changes spin, 20,000 times too fast. Its 20 activation energies are off by 7 kJ/mol (42%), which missed. In that order CCSD(T), which lacks that Ti case, is off by 6%, 16%, elevenfold, eightfold and 21%. Four more cases have no calculated rate. Nearly all the rates are of silanes and germanes, and none is of Mo, W, Ru, Rh or Ir, nor of an exchange between centres, a silylation, an addition to an oxo or a transfer of O.", "In 47 random cases with a rate, most of them small, a separate search from other random starts gave one over ten times higher in 1 (2%), by 300,000 times, and over ten times lower in 2.", "DFT refines only the potential's lowest saddle for a stage, unless that fails. "], "molecules": {"SiH2I2": {"spin": "singlet", "reacting_bonds": ["Si–H 1.48 Å, order 0.94"], "charges_e": ["Si +0.24"], "dipole_D": 0.84, "symmetry_number": 2}, "O": {"spin": "triplet", "dipole_D": 0.0, "symmetry_number": 1}, "SiHI2": {"spin": "doublet", "dipole_D": 0.62, "symmetry_number": 1}, "OH": {"spin": "doublet", "reacting_bonds": ["O–H 0.98 Å, order 0.99"], "charges_e": ["O -0.17"], "dipole_D": 1.75, "symmetry_number": 1}}, "reaction_enthalpy_at_298_K_kJ_mol": {"ωB97M-V": -63.0, "PW6B95-D3(BJ)": -71.9, "PBE0-D3(BJ)": -78.5, "r²SCAN-D4": -90.4, "CCSD(T)": -59.2, "range": "31.2 kJ/mol, 43% of their mean size", "signs": "agree"}, "of_which_zero_point_kJ_mol": -2.1, "reaction_entropy_at_298_K_J_mol_K": 31.8, "ωB97M-V_reaction_free_energy_at_1_bar_kJ_mol": {"100 °C": -74.9, "200 °C": -78.1, "300 °C": -81.2, "400 °C": -84.3}, "paths": [{"whole_spin": "triplet", "tries": 240, "path": "None was found, which doesn't show that the reaction is slow."}], "run_times": ["search over shapes, conformers and spins, with the learned potential OrbMol-v2, 3 runs (2 to 5 atoms): 9 to 13 s each on 4 vCPUs (AMD EPYC, Intel Xeon).", "ωB97X-D3(BJ) relaxations and vibrations, and single points in four functionals, in PySCF, 4 runs (1 to 5 atoms): 5 to 191 s each on 4 vCPUs (AMD EPYC).", "search for a reaction's path, with the learned potential OrbMol-v2, 2 runs (6 atoms): 62 to 179 s each on 16 vCPUs (AMD EPYC, Intel Xeon).", "CCSD(T) in a triple-zeta basis, and MP2 in that and a quadruple-zeta one, in PySCF, 2 runs (4 to 5 atoms): 122 to 454 s each on 8 vCPUs (AMD EPYC).", "CCSD(T) in a triple-zeta basis, and MP2 in that and a quadruple-zeta one, in PySCF, 2 runs (1 to 2 atoms): 5 s each on 4 vCPUs (AMD EPYC)."]}